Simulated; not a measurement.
{"formula": "Ba3Si2P4", "space_group": "C2/c", "property": "band gap", "method": {"name": "HSE06, without phonons or spin–orbit coupling, but for the values that name the coupling", "program": "dft", "known_error": "In our tests on 150 semiconductors to which it gave 1 to 4 eV, HSE06 missed the measured gap by 0.3 eV on average, and was up to about 1 eV too narrow in ionic ones."}, "notes": ["HSE06's band edges were sought on its k-mesh, at points where the ground state's bands lie at or near their edges, and where its own levels pointed to a narrower gap. So a place that symmetry doesn't fix is usually taken from those bands, and is only rough.", "Coordinates of k are in the reciprocal axes of the conventional cell."], "values": {"band_gap_eV": 1.24, "gap_type": "indirect", "valence_top_at": "near k = (0.33, 0, −0.43)", "conduction_bottom_at": "Γ", "least_direct_gap_eV": 1.55, "least_direct_gap_at": "near k = (0.08, 0, −0.21)", "band_gap_with_spin_orbit_eV": 1.24}, "structure": {"cell": {"a": 9.399, "b": 16.993, "c": 7.53, "beta": 122.49}, "sites": [["Ba", "4e", 0, 0.0559, 0.25], ["Ba", "4e", 0, 0.5641, 0.25], ["Ba", "4e", 0, 0.8068, 0.25], ["Si", "8f", 0.1507, 0.3173, 0.3456], ["P", "8f", 0.2392, 0.4239, 0.256], ["P", "8f", 0.2452, 0.1982, 0.2998]], "relaxed_in": "r²SCAN+rVV10", "starting_structure": "a guess, made by putting other elements into another crystal's structure, and relaxing or resizing it with learned potentials"}, "ground_state": {"method": "r²SCAN+rVV10", "program": "dft", "energy_above_hull_meV_per_atom": 5, "band_gap_eV": 0.84, "magnetic_order": "none"}, "notes_on_the_results": {"notes": ["Spin–orbit coupling doesn't change the gap in r²SCAN on this structure, and so is taken not to change HSE06's."]}, "run_times": {"this_property": ["HSE06 single point with band energies (18 atoms, 36 k-points, bands at 9 k-points): 27 s on 32 vCPUs (AMD EPYC).", "r²SCAN single point (18 atoms, 3×3×3 k-mesh): 13 s on 4 vCPUs (AMD EPYC).", "r²SCAN single point (18 atoms, 80 k-points): 10 s on 16 vCPUs (AMD EPYC).", "r²SCAN single point with band energies, 3 runs (18 atoms, 48 k-points): from 12 s (bands at 25 k-points) to 16 s (bands at 98 k-points) on 16 vCPUs (AMD EPYC), summing to 41 s.", "r²SCAN+SOC single point with band energies (18 atoms, 36 k-points, with a search for the band edges over many further k-points): 31 s on 16 vCPUs (AMD EPYC).", "Together these used 37 vCPU-minutes.", "Of these, the runs added for a study of the band edges with spin–orbit coupling (methods run: r²SCAN, r²SCAN+SOC) used 23 vCPU-minutes.", "A calculation may also rest on runs that weren't added for it."]}}